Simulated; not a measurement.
{"series": "Paramagnetic pairs with a vacancy of O in zircon, ZrSiO₄, at the charge -1", "what_changes": "its partner (a small v is a vacancy)", "about": "These values are gathered from the members' own records, and the series may have further members that aren't given here. A pair of members is compared in the methods that have both. The methods disagree on it if two put it in opposite orders, each by more than any stated margin, and it's otherwise too close to tell if one is within that margin. Signs are counted likewise. A percentage is null where the mean size is within the margin. Agreement between methods doesn't show that they're right.", "quantities": [{"quantity": "the principal hyperfine coupling of ¹⁷O, for the shell and along the axis where it's largest in HSE06, in MHz", "methods_and_checks": ["These are calculated by DFT in VASP, in HSE06, a dielectric-dependent PBE0, r²SCAN and PBEsol, all at HSE06's static structure, with no spin–orbit coupling. Even in the hybrids, a small isotropic part can be off by tens of per cent or more for that reason, as each record's tests on radicals show. Each cell has one k-point. For the same spin density a coupling goes as 1/S. Against measured couplings, HSE06's median error in size was 7% for nuclei other than transition-metal guests' own, which passed our check, and 39% for those, which missed it: d³ and d⁵ ions were too small, and the d⁷ and d⁸ ions of Co, Ni and Cu too large."], "members": [{"member": "v_O, S = 1/2", "note": "a small coupling of Zr is rough; the PAW file's error in its metal's a is large; never the lowest charge", "HSE06": -8.46, "DD-PBE0": -8.32, "r²SCAN": -11.3, "PBEsol": -12.0}, {"member": "v_Si, S = 1/2", "note": "a small coupling of Zr is rough; never the lowest charge", "HSE06": -318.0, "DD-PBE0": -320.0, "r²SCAN": -363.0, "PBEsol": -264.0}], "agreement": {"margin": 1.0, "all methods": {"on_each_member's_sign": {"agree": 2, "disagree": 0}, "on_each_pair's_order": {"agree": 1, "disagree": 0}}, "DD-PBE0 against HSE06": {"on_each_member's_sign": {"agree": 2, "disagree": 0}, "on_each_pair's_order": {"agree": 1, "disagree": 0}, "mean_difference": -0.93, "mean_absolute_difference_as_percent_of_the_mean_size": 0.7, "mean_absolute_difference_in_changes_between_members_as_percent_of_their_mean_size": 0.7}, "r²SCAN against HSE06": {"on_each_member's_sign": {"agree": 2, "disagree": 0}, "on_each_pair's_order": {"agree": 1, "disagree": 0}, "mean_difference": -23.9, "mean_absolute_difference_as_percent_of_the_mean_size": 14.7, "mean_absolute_difference_in_changes_between_members_as_percent_of_their_mean_size": 13.6}, "PBEsol against HSE06": {"on_each_member's_sign": {"agree": 2, "disagree": 0}, "on_each_pair's_order": {"agree": 1, "disagree": 0}, "mean_difference": 25.2, "mean_absolute_difference_as_percent_of_the_mean_size": 17.6, "mean_absolute_difference_in_changes_between_members_as_percent_of_their_mean_size": 18.6}}}, {"quantity": "the principal hyperfine coupling of ²⁹Si, for the shell and along the axis where it's largest in HSE06, in MHz", "methods_and_checks": ["These are calculated by DFT in VASP, in HSE06, a dielectric-dependent PBE0, r²SCAN and PBEsol, all at HSE06's static structure, with no spin–orbit coupling. Even in the hybrids, a small isotropic part can be off by tens of per cent or more for that reason, as each record's tests on radicals show. Each cell has one k-point. For the same spin density a coupling goes as 1/S. Against measured couplings, HSE06's median error in size was 7% for nuclei other than transition-metal guests' own, which passed our check, and 39% for those, which missed it: d³ and d⁵ ions were too small, and the d⁷ and d⁸ ions of Co, Ni and Cu too large."], "members": [{"member": "v_O, S = 1/2", "note": "a small coupling of Zr is rough; the PAW file's error in its metal's a is large; never the lowest charge", "HSE06": 47.5, "DD-PBE0": 47.0, "r²SCAN": 43.2, "PBEsol": 38.7}, {"member": "v_Si, S = 1/2", "note": "a small coupling of Zr is rough; never the lowest charge", "HSE06": -30.0, "DD-PBE0": -30.1, "r²SCAN": -32.4, "PBEsol": -33.7}], "agreement": {"margin": 1.0, "all methods": {"on_each_member's_sign": {"agree": 2, "disagree": 0}, "on_each_pair's_order": {"agree": 1, "disagree": 0}}, "DD-PBE0 against HSE06": {"on_each_member's_sign": {"agree": 2, "disagree": 0}, "on_each_pair's_order": {"agree": 1, "disagree": 0}, "mean_difference": -0.3, "mean_absolute_difference_as_percent_of_the_mean_size": 0.8, "mean_absolute_difference_in_changes_between_members_as_percent_of_their_mean_size": 0.5}, "r²SCAN against HSE06": {"on_each_member's_sign": {"agree": 2, "disagree": 0}, "on_each_pair's_order": {"agree": 1, "disagree": 0}, "mean_difference": -3.35, "mean_absolute_difference_as_percent_of_the_mean_size": 8.6, "mean_absolute_difference_in_changes_between_members_as_percent_of_their_mean_size": 2.5}, "PBEsol against HSE06": {"on_each_member's_sign": {"agree": 2, "disagree": 0}, "on_each_pair's_order": {"agree": 1, "disagree": 0}, "mean_difference": -6.25, "mean_absolute_difference_as_percent_of_the_mean_size": 16.1, "mean_absolute_difference_in_changes_between_members_as_percent_of_their_mean_size": 6.6}}}, {"quantity": "the principal hyperfine coupling of ⁹¹Zr, for the shell and along the axis where it's largest in HSE06, in MHz", "methods_and_checks": ["These are calculated by DFT in VASP, in HSE06, a dielectric-dependent PBE0, r²SCAN and PBEsol, all at HSE06's static structure, with no spin–orbit coupling. Even in the hybrids, a small isotropic part can be off by tens of per cent or more for that reason, as each record's tests on radicals show. Each cell has one k-point. For the same spin density a coupling goes as 1/S. Against measured couplings, HSE06's median error in size was 7% for nuclei other than transition-metal guests' own, which passed our check, and 39% for those, which missed it: d³ and d⁵ ions were too small, and the d⁷ and d⁸ ions of Co, Ni and Cu too large."], "members": [{"member": "v_O, S = 1/2", "note": "a small coupling of Zr is rough; the PAW file's error in its metal's a is large; never the lowest charge", "HSE06": 172.0, "DD-PBE0": 189.0, "r²SCAN": 160.0, "PBEsol": 114.0}, {"member": "v_Si, S = 1/2", "note": "a small coupling of Zr is rough; never the lowest charge", "HSE06": -7.31, "DD-PBE0": -7.51, "r²SCAN": -7.3, "PBEsol": -8.16}], "agreement": {"margin": 1.0, "all methods": {"on_each_member's_sign": {"agree": 2, "disagree": 0}, "on_each_pair's_order": {"agree": 1, "disagree": 0}}, "DD-PBE0 against HSE06": {"on_each_member's_sign": {"agree": 2, "disagree": 0}, "on_each_pair's_order": {"agree": 1, "disagree": 0}, "mean_difference": 8.4, "mean_absolute_difference_as_percent_of_the_mean_size": 9.6, "mean_absolute_difference_in_changes_between_members_as_percent_of_their_mean_size": 9.6}, "r²SCAN against HSE06": {"on_each_member's_sign": {"agree": 2, "disagree": 0}, "on_each_pair's_order": {"agree": 1, "disagree": 0}, "mean_difference": -6.0, "mean_absolute_difference_as_percent_of_the_mean_size": 6.7, "mean_absolute_difference_in_changes_between_members_as_percent_of_their_mean_size": 6.7}, "PBEsol against HSE06": {"on_each_member's_sign": {"agree": 2, "disagree": 0}, "on_each_pair's_order": {"agree": 1, "disagree": 0}, "mean_difference": -29.4, "mean_absolute_difference_as_percent_of_the_mean_size": 32.8, "mean_absolute_difference_in_changes_between_members_as_percent_of_their_mean_size": 31.9}}}]}